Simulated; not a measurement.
{"property": "binding of a point defect to a dislocation", "host": "Ru", "host_structure": "hcp", "dislocation": "basal ⟨a⟩ edge dislocation", "burgers_vector": "1/3⟨11-20⟩, 2.69 Å long", "line": "⟨1-100⟩", "glide_plane": "(0001)", "defect": "S in place of Ru", "series": ["Substitutes for Ru, and its vacancy, at the basal ⟨a⟩ edge dislocation in Ru, by defect", "S in place of Ru at the dislocations of Ru, by dislocation", "Substitutional S at the basal ⟨a⟩ edge dislocation in hcp elements, by host"], "definition": "The defect's energy in the perfect crystal less that at its best place found at the core, each over the same cell without it, so that a positive value means attraction. The defect is defined by the atoms added and removed, and may take any shape.", "cell": "A periodic cell of 744 atoms, 9.3 Å long along the line, has two straight dislocations of opposite sign. Each lies 23 Å from the nearest other, and the cell was strained to cancel its mean normal stresses across the line, which leaves shear stresses of up to 1.7 GPa. Like dislocations repeat every 42 Å on a glide plane, which makes a split or spread core narrower than a lone one. One dislocation takes the defect.", "method": "Plane-wave PAW DFT in our DFT code, at 0 K, with no vibrations or spin–orbit coupling. Every run has a cutoff of 330 eV (the middle of its fade, and below the program's default for many elements), with our DFT code's larger frozen core for Ru, and Gaussian smearing of 0.25 eV. PBEsol relaxed the structures, at its own lattice. The values in r²SCAN and RPBE are single points on those, scaled to each one's own volume. Each supercell's energy follows our DFT code's search for lower electronic states, magnetic ones included. The reference is a perfect supercell of 256 atoms with the same length along the line. Forces are under 0.02 eV/Å, with the atoms over 11 Å across the line from the defect held, on a 1×1×2 k-mesh that is shifted by a quarter step. Half-shifted meshes of 2×2×6 and 3×3×7 in the two cells, run from the same moments with no new search, change PBEsol's binding by +0.00 eV, which is added to each method's value. They also decide between places within 0.08 eV.", "search": "At the core the learned potential PET-MAD made 47 relaxations, from unlike sites and from random leaps. DFT relaxed 6 structures: the lowest of those and some sites picked for their strain or bonding. The perfect crystal was searched likewise, with 1 in DFT.", "known_errors": "This kind of calculation narrowly missed its check against measurements. r²SCAN gave 9 of 13 bindings within a factor of 1.5 (median error 18%), while H in Al, N in Fe, O in Ta and Ag in Al were 36 to 70% too weak. Differences between like cases had 13 of 16 signs right, but a median error of 53%, where 50% was allowed. That covers only the hosts Al, Fe, Ni, Cu, Ag, Ta and W. In a test with embedded-atom potentials, this cell bound a vacancy 35% more strongly in Mg and 9% more strongly in Zr than a cell over twice as wide. In 5 DFT repeats, a line at least half as long again changed the binding by 0.015 eV (3%) on average. In 11 random cases, a search twice as wide and from another seed changed none by over 0.03 eV (3%). On nine bindings in Al, Cu, Mo and W, eight of them in smaller cells, r²SCAN in VASP differed by 0.012 eV (2%) on average, and by at most 0.035 eV (9%). On 27 in Al, Nb and Ta it differed by 0.029 eV (4%) on average, and most for Fe, whose moments differed too: by 0.12 eV (14%) in Ta, and by 0.23 eV in Nb, where our DFT code found no binding. In 58 tests of r²SCAN, PBEsol and RPBE on small cells, these settings gave forces within 0.5% of those at 600 eV with the default cores.", "binding_energy_eV": {"PBEsol": 2.72, "r²SCAN": 2.97, "RPBE": 2.65}, "agreement": "All find attraction. They span 0.32 eV, or 12% of their mean size.", "by_place": {"about": "PBEsol's binding at each unlike place that it relaxed, on the relaxations' mesh, plus the finer meshes' change of the best place's binding. So the other rows can be 0.1 eV off.", "columns": ["x from the core's middle (Å)", "y", "the clean site's volume (% over the crystal's)", "nearest atoms", "binding (eV)"], "rows": [[-0.5, 2.0, 8.9, "6 Ru at 2.26–2.78 Å", 2.72], [0.2, 1.5, 8.9, "6 Ru at 2.29–2.49 Å", 2.47], [3.1, 2.3, 12.0, "4 Ru at 2.24–2.29 Å", 1.95], [-3.5, 0.0, -2.5, "7 Ru at 2.29–2.73 Å", 1.65], [-2.4, -2.8, -5.0, "11 Ru at 2.35–2.92 Å", 0.42], [8.1, -11.2, -0.2, "9 Ru at 2.33–2.86 Å", 0.03, "between the dislocations"]]}, "structures_in_PBEsol": {"about": "Of the main states. Atoms are given in Å from the guest, with z along the line, and at the core y normal to (0001). The crystal's nearest neighbours are 2.66 Å apart. A Löwdin charge depends on its basis, and suits only a comparison of the two places.", "clean_core": {"atoms_unlike_the_crystal's_by_common_neighbour_analysis_in_4.66_ang_of_line": {"fcc": 4, "other": 10}}, "at_the_core": {"ang_from_the_core's_middle": 2.0, "side": "away from the extra half-plane (stretched)", "clean_site's_Voronoi_volume_percent_over_the_crystal's": 8.9, "nearest_atoms": "6 Ru at 2.26–2.78 Å", "ang_off_its_site": 0.64, "host_atoms_that_moved_over_0.3_bonds": 0, "Lowdin_charge_e": 0.08, "moment_added_to_the_cell_muB": 0.0, "atoms": ["S 0.00 0.00 0.00", "Ru 0.76 -1.76 -1.20", "Ru -0.76 1.87 -1.10", "Ru 0.86 1.73 1.27", "Ru -1.09 -0.24 2.08", "Ru -2.47 -0.15 -0.32", "Ru -0.45 -2.52 1.08", "Ru -1.12 -0.25 -2.70", "Ru 2.35 1.87 -1.07", "Ru -2.22 1.95 1.25", "Ru -1.66 -2.46 -1.27", "Ru 1.98 -2.46 1.08", "Ru 2.70 -0.24 2.08", "Ru 2.66 -0.21 -2.62", "Ru 0.80 1.80 -3.35", "Ru -2.96 -2.33 1.12"]}, "in_the_perfect_crystal": {"nearest_atoms": "10 Ru at 2.36–2.93 Å", "ang_off_its_site": 0.44, "host_atoms_that_moved_over_0.3_bonds": 0, "Lowdin_charge_e": -0.01, "moment_added_to_the_cell_muB": 0.0, "atoms": ["S 0.00 0.00 0.00", "Ru 1.35 0.00 -1.93", "Ru -1.38 0.00 -1.93", "Ru 1.33 -2.12 -0.33", "Ru 1.33 2.12 -0.33", "Ru -1.36 2.12 -0.33", "Ru -1.36 -2.12 -0.33", "Ru 2.73 0.00 0.46", "Ru -2.76 0.00 0.46", "Ru -0.02 2.14 2.00", "Ru -0.02 -2.15 2.00", "Ru 1.34 0.00 2.79", "Ru -1.37 0.00 2.79", "Ru -0.02 2.13 -2.67", "Ru -0.02 -2.14 -2.67", "Ru 2.67 2.12 1.99", "Ru 2.67 -2.12 1.99", "Ru -2.70 2.12 1.99", "Ru -2.70 -2.12 1.99"]}}, "run_times": ["PBEsol relaxation of the host alone in the dipole's cell, with a search for lower electronic states, in our DFT code (744 atoms): 293 s on one H200.", "a search of a defect's sites and shapes, with the learned potential PET-MAD, 2 runs (256 to 744 atoms): 230 to 416 s each on 16 vCPUs (AMD EPYC).", "PBEsol relaxation of the defect in the dipole's cell, with a search for lower electronic states, in our DFT code, 6 runs (744 atoms): 219 to 234 s each on one H100.", "PBEsol single point of the host alone in the dipole's cell, on a finer mesh, in our DFT code, 2 runs (744 atoms): 91 to 172 s each on one H200.", "PBEsol single point of the defect in the dipole's cell, on a finer mesh, in our DFT code, which lacked memory, which ended unfinished: 652 s on 32 vCPUs (AMD EPYC).", "PBEsol single point of the defect in the dipole's cell, on a finer mesh, in our DFT code (744 atoms): 164 s on one H100.", "r²SCAN single point of the defect in the dipole's cell, with a search for lower electronic states, in our DFT code (744 atoms): 370 s on one H100.", "r²SCAN single point of the host alone in the dipole's cell, with a search for lower electronic states, in our DFT code (744 atoms): 313 s on one H200.", "RPBE single point of the defect in the dipole's cell, with a search for lower electronic states, in our DFT code (744 atoms): 205 s on one H100.", "RPBE single point of the host alone in the dipole's cell, with a search for lower electronic states, in our DFT code (744 atoms): 185 s on one H200.", "PBEsol relaxation of the host alone in the perfect supercell, with a search for lower electronic states, in our DFT code (256 atoms): 671 s on 16 vCPUs (AMD EPYC).", "PBEsol relaxation of the defect in the perfect supercell, with a search for lower electronic states, in our DFT code (256 atoms): 28 s on one H100.", "PBEsol single point of the host alone in the perfect supercell, on a finer mesh, in our DFT code (256 atoms): 28 s on one H200.", "PBEsol single point of the defect in the perfect supercell, on a finer mesh, in our DFT code (256 atoms): 30 s on one H100.", "r²SCAN single point of the defect in the perfect supercell, with a search for lower electronic states, in our DFT code (256 atoms): 38 s on one H100.", "r²SCAN single point of the host alone in the perfect supercell, with a search for lower electronic states, in our DFT code (256 atoms): 1,040 s on 16 vCPUs (AMD EPYC).", "RPBE single point of the defect in the perfect supercell, with a search for lower electronic states, in our DFT code (256 atoms): 25 s on one H100.", "RPBE single point of the host alone in the perfect supercell, with a search for lower electronic states, in our DFT code (256 atoms): 582 s on 16 vCPUs (AMD EPYC)."]}